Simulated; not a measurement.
{"material": "Imma Zn₂SnO₄(101) [spinel (111)] on P-3m1 CaMg₂N₂(0001)", "family": "junctions of semiconductors and insulators", "design": {"substrate": "CaMg2N2", "film": "Zn2SnO4", "fit": 1}, "method": "One abrupt interface between two stoichiometric slabs in vacuum, at 0 K, with the film strained to the substrate. Indices are on the axes of each space group's standard setting. Each crystal was relaxed beforehand in r²SCAN+rVV10 in VASP. The learned potential PET-MAD ranked its faces and endings, and with D3 chose the arrangement, and but for magnetic metals and some other magnets set the film's thinning and inner displacements and each slab's far face, which DFT holds as they are. r²SCAN+rVV10 in our DFT code (PAW, 480 eV, dipole correction) relaxed up to 6 Å on each side of the interface, and the same atoms of each slab alone, for up to three pairs of endings. The values are those of the pair with the highest work of separation less the cost of its two cuts, which is the potential's less what the bare slabs gain in DFT. That pair's bare film is then compared, by its shape, with a table, made once beforehand, of the substrates that this library's calculations relaxed for the same cut of its face. Here the most like of them lies clearly above the lowest in a cell that tiles this one, of those with no more paired anions. So the film is also started from that lowest slab, strained to fit, and relaxed and run in the same way as the search's. It ends 0.12 J/m² lower, so the work of separation, the film's bare levels and the dipole are that film's. The field that carries the film's band edges to the interface in the joined cell is still fitted with the search's own film. Band edges are those of the unstrained bulk crystals in HSE06, plus any spin–orbit shift, lined up by the atoms' potentials in each slab's middle, and followed to the interface along any field there. The spin–orbit shifts of Zn₂SnO₄ are from r²SCAN in VASP.", "check_against_measurements": {"summary": "The valence offsets were compared with published measurements on 103 pairs, whatever face was measured, and the conduction offsets on 40, many of them derived from measured gaps. They were 0.91 and 0.93 eV off (root mean square). Half of the valence offsets were within 0.38 eV, but 19 missed by over 1 eV, and the worst by 3.9 eV. Sorted afterwards, those with a face that is said to be made neutral by a partly filled plane, or with a warning of a field, did no better than predicting no change, and those with a gap of over 6 eV were about 1.2 eV off. The work and the dipole are unchecked. About a fifth of the library was added after this comparison: most of its magnets, ordered alloys and semimetals, every crystal of over 24 atoms, and those with Pr, Nd or a noble gas.", "properties": {"valence offset": {"bar": "missed, with a mean error in a change of 0.92 eV, against a bar of 0.35 and 1.76 for predicting no change", "least_change_taken_as_resolved": "0.95 eV"}, "conduction offset": {"bar": "missed, with a mean error in a change of 0.70 eV, against a bar of 0.35 and 1.42 for predicting no change", "least_change_taken_as_resolved": "0.95 eV"}}}, "known_limit": "Our DFT code often warns that a k-mesh, which is shifted off Γ, lacks the crystal's symmetry. For 107 bulk crystals with that warning, the HSE06 gaps were within 0.1 eV of VASP's. Its effect on the slabs is untested.", "warnings": ["Zn₂SnO₄ is a small ordered cell, which stands for a crystal whose mixed atoms are usually disordered. Its gap and band edges may differ from a random one's by a few tenths of an eV.", "Nothing tests how far the two crystals would react in time, or whether this interface could be grown. Other faces, endings or oxygen contents can give very different values."], "caution": "Some of these results are doubtful; see the notes after them.", "substrate": {"formula": "CaMg2N2", "space_group": "P-3m1", "lattice_lengths_A": [3.523, 3.523, 6.041], "face": "(0001)", "cells_in_the_ending": 1, "outer_planes_before_relaxing": "Mg, N at 0.6 Å, Ca at 2.2 Å", "on_the_relaxed_bare_face": "each element's outermost atom lies at a depth of 0.0 Å for Mg, 0.6 Å for N and 2.2 Å for Ca", "hse06_gap_eV": 3.31, "r2scan_rvv10_gap_without_spin_orbit_coupling_eV": 2.78, "spin_orbit_coupling_included": false, "bare_ionisation_energy_eV": 3.78, "bare_electron_affinity_eV": 0.47}, "film": {"formula": "Zn2SnO4", "space_group": "Imma", "lattice_lengths_A": [5.984, 6.236, 8.66], "face": "(101)", "cells_in_the_ending": 2, "outer_planes_before_relaxing": "Zn, Zn₂ at 0.7 Å, O₈ at 1.3 Å, Zn₂Sn₄ at 2.5 Å", "on_the_relaxed_bare_face": "each element's outermost atom lies at a depth of 0.0 Å for Zn, 0.4 Å for O and 1.6 Å for Sn", "note": "The lattice lengths are the unstrained crystal's, and the bare levels the strained film's.", "hse06_gap_eV": 2.82, "r2scan_rvv10_gap_without_spin_orbit_coupling_eV": 1.53, "spin_orbit_coupling_included": true, "bare_ionisation_energy_eV": 7.12, "bare_electron_affinity_eV": 4.3}, "fit": "2 cells of Zn₂SnO₄(101) on 6 of CaMg₂N₂(0001), with [1-1-1] along [1-100], in 64.5 Å² and 230 atoms; the film is strained by +0.4% and −2.1% in the plane and +0.8% along its normal", "values": {"valence_offset_eV": -2.45, "conduction_offset_eV": -2.94, "work_of_separation_J_per_m2": 1.86, "shortest_distance_across_A": 1.85, "interface_dipole_eV": 0.88, "alignment": "staggered (type II), with the lower conduction edge in Zn₂SnO₄ and the higher valence edge in CaMg₂N₂"}, "standard_errors": {"valence_offset_eV": 0.2, "conduction_offset_eV": 0.2, "interface_dipole_eV": 0.2}, "definitions": {"valence_offset_eV": "The film's valence edge less the substrate's.", "conduction_offset_eV": "The film's conduction edge less the substrate's.", "work_of_separation_J_per_m2": "The energy to part the interface into two relaxed slabs, with the film still strained.", "shortest_distance_across_A": "The shortest distance between an atom of the substrate and one of the film.", "interface_dipole_eV": "How far joining raises the film's levels against the substrate's, from where a common vacuum level puts them.", "standard_errors": "Rough allowances for tied endings, a field in a slab, charge in r²SCAN's bands or a semimetal's gap on the k-mesh. They aren't statistical, and leave out the method's own error."}, "search": ["the learned potential PET-MAD, with D3's dispersion, relaxed 32 placings, and has a work of separation of 2.21 J/m² for this one, against its own bare slabs", "CaMg₂N₂ ends, before relaxing and in one cell of its face, in Mg, N at 0.6 Å, Ca at 2.2 Å", "Zn₂SnO₄(101) is made neutral by a partly filled outer plane, and ends, before relaxing and in 2 cells of its face, in Zn, Zn₂ at 0.7 Å, O₈ at 1.3 Å, Zn₂Sn₄ at 2.5 Å", "Zn₂SnO₄'s indices are on its ordered cell's axes, and its (101) is the (111) face of its parent spinel"], "other_endings": [], "bonding": "shortest distance across 1.85 Å (Zn–N, the film's atom first); contacts within 1.17 times their covalent radii and 0.7 Å of both atoms' shortest: Zn–N 4.7 per nm² at 1.85–2.07 Å, O–Mg 7.8 per nm² at 2.14–2.42 Å, Zn–Mg 9.3 per nm² at 2.52–2.74 Å", "structure": {"cell_A": [[0.0, 6.102, 0.0], [-10.569, 0.0, 0.0], [0.0, 0.0, 56.0]], "symbols": "Mg N Ca N Mg Mg N Ca N Mg Mg N Ca N Mg Mg N Ca N Mg Mg N Ca N Mg Mg N Ca N Mg Mg N Ca N Mg Mg N Ca N Mg Mg N Ca N Mg Mg N Ca N Mg Mg N Ca N Mg Mg N Ca N Mg Mg N Ca N Mg Mg N Ca N Mg Mg N Ca N Mg Mg N Ca N Mg Mg N Ca N Mg Mg N Ca N Mg Zn Zn Zn O O O O O O O O Zn Sn Sn Zn Sn Sn O O O O O O O O Zn Zn Zn Zn Zn Zn O O O O O O O O Zn Sn Sn Zn Sn Sn O O O O O O O O Zn Zn Zn Zn Zn Zn O O O O O O O O Zn Sn Sn Zn Sn Sn O O O O O O O O Zn Zn Zn Zn Zn Zn O O O O O O O O Zn Sn Sn Zn Sn Sn O O O O O O O O Zn Zn Zn Zn Zn Zn O O O O O O O O Zn Sn Sn Zn Sn Sn O O O O O O O O Zn Zn Zn", "substrate_atoms": 90, "positions_from_the_learned_potential_A": [[-5.28, 1.02, 7.06], [-7.05, 2.04, 7.66], [-7.04, 0.0, 9.26], [-5.28, 1.02, 10.88], [-7.05, 2.03, 11.43], [-5.28, 1.02, 13.12], [-7.05, 2.03, 13.68], [-7.05, -0.0, 15.29], [-5.28, 1.02, 16.91], [-7.05, 2.03, 17.47], [-5.31, 1.0, 19.2], [-7.04, 2.06, 19.74], [-7.08, 0.04, 21.59], [-5.07, 0.88, 22.8], [-7.87, 2.22, 23.99], [-7.05, 4.07, 7.06], [-8.81, 5.09, 7.66], [-8.8, 3.06, 9.26], [-7.05, 4.07, 10.88], [-8.81, 5.09, 11.43], [-7.05, 4.07, 13.12], [-8.81, 5.09, 13.68], [-8.81, 3.05, 15.29], [-7.05, 4.07, 16.91], [-8.81, 5.09, 17.47], [-7.05, 4.1, 19.18], [-8.81, 5.09, 19.69], [-8.85, 3.09, 21.31], [-7.05, 4.11, 23.2], [-9.19, 5.19, 23.73], [-1.76, 1.02, 7.06], [-3.52, 2.04, 7.66], [-3.52, 0.0, 9.26], [-1.76, 1.02, 10.88], [-3.52, 2.03, 11.43], [-1.76, 1.02, 13.12], [-3.52, 2.03, 13.68], [-3.52, -0.0, 15.29], [-1.76, 1.02, 16.91], [-3.52, 2.03, 17.47], [-1.76, 1.01, 19.13], [-3.52, 2.01, 19.68], [-3.49, 6.03, 21.28], [-1.74, 0.97, 23.08], [-3.39, 2.1, 23.33], [-3.52, 4.07, 7.06], [-5.28, 5.09, 7.66], [-5.28, 3.06, 9.26], [-3.52, 4.07, 10.88], [-5.28, 5.09, 11.43], [-3.52, 4.07, 13.12], [-5.28, 5.09, 13.68], [-5.28, 3.05, 15.29], [-3.52, 4.07, 16.91], [-5.28, 5.09, 17.47], [-3.55, 4.05, 19.15], [-5.29, 5.07, 19.71], [-5.34, 3.02, 21.36], [-3.42, 4.01, 22.68], [-4.91, 4.93, 23.67], [-8.81, 1.02, 7.06], [-10.57, 2.04, 7.66], [-10.56, 0.0, 9.26], [-8.81, 1.02, 10.88], [-10.57, 2.03, 11.43], [-8.81, 1.02, 13.12], [-0.0, 2.03, 13.68], [0.0, 0.0, 15.29], [-8.81, 1.02, 16.91], [-0.0, 2.03, 17.47], [-8.78, 1.01, 19.2], [-0.0, 2.04, 19.66], [-0.01, 0.02, 21.32], [-8.97, 1.04, 22.8], [-0.09, 2.18, 23.53], [-10.57, 4.07, 7.06], [-1.76, 5.09, 7.66], [-1.75, 3.06, 9.26], [-10.57, 4.07, 10.88], [-1.76, 5.09, 11.43], [-0.0, 4.07, 13.12], [-1.76, 5.09, 13.68], [-1.76, 3.05, 15.29], [-0.0, 4.07, 16.91], [-1.76, 5.09, 17.47], [-10.55, 4.08, 19.14], [-1.77, 5.08, 19.65], [-1.72, 3.12, 21.2], [-0.02, 4.08, 22.69], [-1.68, 4.95, 23.61], [-2.19, 0.73, 48.94], [-0.3, 3.9, 48.06], [-5.69, 0.92, 48.08], [-9.08, 3.92, 47.84], [-1.27, 5.54, 47.96], [-3.77, 0.94, 47.98], [-6.53, 2.52, 47.88], [-1.32, 2.25, 48.01], [-6.55, 5.39, 47.89], [-9.22, 0.81, 47.81], [-3.85, 3.94, 47.76], [-3.03, 5.42, 46.61], [-3.02, 2.44, 46.7], [-0.3, 0.87, 46.68], [-8.25, 2.37, 46.9], [-8.27, 5.43, 46.79], [-5.65, 3.94, 46.79], [-2.1, 0.91, 45.63], [-7.35, 4.0, 45.57], [-10.01, 5.52, 45.52], [-4.71, 2.46, 45.53], [-2.18, 3.89, 45.54], [-10.03, 2.29, 45.54], [-7.54, 0.85, 45.58], [-4.73, 5.35, 45.53], [-0.33, 3.88, 44.88], [-5.72, 0.82, 44.92], [-3.89, 3.97, 44.25], [-9.09, 0.95, 44.27], [-2.01, 1.05, 43.56], [-7.3, 4.11, 43.56], [-0.16, 1.02, 42.93], [-2.98, 2.64, 42.93], [-5.45, 4.07, 42.93], [-8.27, 5.7, 42.93], [-2.98, 5.5, 42.94], [-8.26, 2.45, 42.94], [-0.32, 3.99, 42.92], [-5.61, 0.94, 42.92], [-4.7, 2.52, 41.76], [-4.7, 5.57, 41.76], [-2.05, 4.05, 41.76], [-9.98, 5.57, 41.76], [-9.98, 2.52, 41.76], [-7.34, 1.0, 41.76], [-3.78, 4.11, 40.6], [-9.07, 1.05, 40.6], [-1.13, 2.6, 40.59], [-6.41, 5.65, 40.59], [-3.95, 0.97, 40.6], [-1.13, 5.45, 40.6], [-9.23, 4.02, 40.6], [-6.41, 2.4, 40.6], [-2.09, 0.94, 39.97], [-7.38, 3.99, 39.97], [-5.55, 1.04, 39.28], [-0.27, 4.09, 39.28], [-3.72, 4.2, 38.59], [-9.01, 1.15, 38.59], [-1.87, 4.16, 37.96], [-4.69, 5.79, 37.96], [-7.15, 1.11, 37.96], [-9.97, 2.74, 37.96], [-4.69, 2.54, 37.97], [-9.97, 5.59, 37.97], [-2.03, 1.03, 37.96], [-7.32, 4.08, 37.96], [-6.4, 5.67, 36.8], [-6.4, 2.61, 36.8], [-3.76, 1.09, 36.8], [-1.12, 2.62, 36.8], [-1.12, 5.67, 36.8], [-9.05, 4.14, 36.8], [-5.49, 1.15, 35.64], [-0.21, 4.2, 35.64], [-2.84, 5.74, 35.63], [-8.12, 2.69, 35.63], [-5.66, 4.12, 35.64], [-2.84, 2.49, 35.64], [-0.37, 1.07, 35.64], [-8.12, 5.54, 35.64], [-3.8, 4.08, 35.01], [-9.09, 1.03, 35.01], [-7.26, 4.19, 34.32], [-1.98, 1.14, 34.32], [-5.43, 1.24, 33.63], [-0.15, 4.29, 33.63], [-3.58, 1.2, 33.0], [-6.4, 2.83, 33.0], [-8.86, 4.25, 33.0], [-1.11, 5.88, 33.0], [-6.4, 5.68, 33.01], [-1.11, 2.63, 33.01], [-3.74, 4.17, 33.0], [-9.03, 1.12, 33.0], [-8.11, 2.71, 31.84], [-8.11, 5.76, 31.84], [-5.47, 4.23, 31.84], [-2.83, 5.76, 31.84], [-2.83, 2.71, 31.84], [-0.18, 1.18, 31.84], [-7.2, 4.29, 30.68], [-1.91, 1.24, 30.68], [-4.55, 2.78, 30.67], [-9.83, 5.83, 30.67], [-7.37, 1.16, 30.67], [-4.55, 5.64, 30.67], [-2.08, 4.21, 30.67], [-9.83, 2.58, 30.67], [-5.5, 1.13, 30.15], [-0.22, 4.18, 30.05], [-9.02, 1.23, 29.38], [-3.65, 4.28, 29.38], [-7.13, 4.4, 28.73], [-1.8, 1.34, 28.7], [-5.28, 4.39, 28.07], [-8.14, 5.95, 28.07], [-10.55, 1.31, 27.96], [-2.8, 2.91, 28.02], [-8.11, 2.78, 28.09], [-2.72, 5.77, 28.03], [-5.41, 1.28, 28.1], [-0.17, 4.28, 27.98], [-9.86, 5.88, 26.82], [-9.78, 2.87, 26.83], [-7.18, 1.28, 27.05], [-4.55, 2.88, 26.93], [-4.45, 5.93, 26.98], [-1.9, 4.25, 26.8], [-8.8, 1.43, 25.73], [-3.71, 4.47, 25.72], [-6.18, 6.0, 25.79], [-0.91, 2.77, 25.62], [-8.98, 4.4, 25.67], [-6.32, 2.63, 25.74], [-3.78, 1.36, 25.71], [-1.0, 5.56, 25.57], [-7.09, 4.4, 25.16], [-1.9, 1.1, 25.15], [-5.48, 1.39, 24.51]], "relaxed_positions_A": [[-5.28, 1.02, 7.06], [-7.05, 2.04, 7.66], [-7.04, 0.0, 9.26], [-5.28, 1.02, 10.88], [-7.05, 2.03, 11.43], [-5.28, 1.02, 13.12], [-7.05, 2.03, 13.68], [-7.05, 0.0, 15.29], [-5.28, 1.02, 16.91], [-7.05, 2.03, 17.47], [-5.31, 1.0, 19.19], [-7.04, 2.06, 19.76], [-7.09, 0.05, 21.56], [-5.09, 0.89, 22.83], [-7.84, 2.21, 23.98], [-7.05, 4.07, 7.06], [-8.81, 5.09, 7.66], [-8.8, 3.06, 9.26], [-7.05, 4.07, 10.88], [-8.81, 5.09, 11.43], [-7.05, 4.07, 13.12], [-8.81, 5.09, 13.68], [-8.81, 3.05, 15.29], [-7.05, 4.07, 16.91], [-8.81, 5.09, 17.47], [-7.05, 4.1, 19.18], [-8.81, 5.09, 19.72], [-8.86, 3.08, 21.31], [-7.07, 4.12, 23.25], [-9.16, 5.18, 23.74], [-1.76, 1.02, 7.06], [-3.52, 2.04, 7.66], [-3.52, 0.0, 9.26], [-1.76, 1.02, 10.88], [-3.52, 2.03, 11.43], [-1.76, 1.02, 13.12], [-3.52, 2.03, 13.68], [-3.52, 0.0, 15.29], [-1.76, 1.02, 16.91], [-3.52, 2.03, 17.47], [-1.76, 1.01, 19.13], [-3.52, 2.01, 19.71], [-3.49, 6.03, 21.28], [-1.74, 0.98, 23.12], [-3.39, 2.11, 23.31], [-3.52, 4.07, 7.06], [-5.28, 5.09, 7.66], [-5.28, 3.06, 9.26], [-3.52, 4.07, 10.88], [-5.28, 5.09, 11.43], [-3.52, 4.07, 13.12], [-5.28, 5.09, 13.68], [-5.28, 3.05, 15.29], [-3.52, 4.07, 16.91], [-5.28, 5.09, 17.47], [-3.55, 4.05, 19.15], [-5.28, 5.07, 19.74], [-5.34, 3.02, 21.34], [-3.43, 4.02, 22.69], [-4.97, 4.94, 23.62], [-8.81, 1.02, 7.06], [-10.57, 2.04, 7.66], [-10.56, 0.0, 9.26], [-8.81, 1.02, 10.88], [-10.57, 2.03, 11.43], [-8.81, 1.02, 13.12], [0.0, 2.03, 13.68], [0.0, 0.0, 15.29], [-8.81, 1.02, 16.91], [0.0, 2.03, 17.47], [-8.79, 1.01, 19.19], [-0.0, 2.04, 19.69], [-0.01, 0.01, 21.33], [-8.97, 1.04, 22.82], [-0.08, 2.17, 23.54], [-10.57, 4.07, 7.06], [-1.76, 5.09, 7.66], [-1.75, 3.06, 9.26], [-10.57, 4.07, 10.88], [-1.76, 5.09, 11.43], [0.0, 4.07, 13.12], [-1.76, 5.09, 13.68], [-1.76, 3.05, 15.29], [0.0, 4.07, 16.91], [-1.76, 5.09, 17.47], [-10.55, 4.09, 19.13], [-1.77, 5.09, 19.68], [-1.71, 3.13, 21.2], [-0.02, 4.07, 22.71], [-1.68, 4.96, 23.63], [-2.18, 0.72, 48.99], [-0.29, 3.9, 48.12], [-5.68, 0.91, 48.14], [-9.07, 3.91, 47.89], [-1.26, 5.53, 48.02], [-3.76, 0.94, 48.04], [-6.52, 2.52, 47.94], [-1.31, 2.25, 48.06], [-6.54, 5.38, 47.95], [-9.21, 0.8, 47.87], [-3.84, 3.93, 47.82], [-3.02, 5.42, 46.66], [-3.01, 2.44, 46.75], [-0.29, 0.86, 46.74], [-8.24, 2.37, 46.95], [-8.26, 5.42, 46.85], [-5.64, 3.93, 46.85], [-2.09, 0.91, 45.69], [-7.34, 3.99, 45.63], [-10.0, 5.51, 45.58], [-4.7, 2.46, 45.59], [-2.17, 3.89, 45.59], [-10.02, 2.29, 45.59], [-7.53, 0.85, 45.63], [-4.72, 5.34, 45.59], [-0.32, 3.88, 44.94], [-5.71, 0.82, 44.97], [-3.88, 3.97, 44.3], [-9.08, 0.95, 44.33], [-2.0, 1.05, 43.61], [-7.29, 4.1, 43.61], [-0.15, 1.01, 42.98], [-2.97, 2.64, 42.98], [-5.44, 4.06, 42.98], [-8.26, 5.69, 42.98], [-2.97, 5.49, 42.99], [-8.26, 2.44, 42.99], [-0.32, 3.98, 42.98], [-5.6, 0.93, 42.98], [-4.69, 2.52, 41.82], [-4.69, 5.57, 41.82], [-2.04, 4.04, 41.82], [-9.97, 5.57, 41.82], [-9.97, 2.52, 41.82], [-7.33, 0.99, 41.82], [-3.77, 4.1, 40.66], [-9.06, 1.05, 40.66], [-1.12, 2.59, 40.65], [-6.4, 5.64, 40.65], [-3.94, 0.97, 40.66], [-1.12, 5.45, 40.66], [-9.22, 4.02, 40.66], [-6.4, 2.39, 40.66], [-2.08, 0.93, 40.03], [-7.37, 3.99, 40.03], [-5.54, 1.04, 39.34], [-0.26, 4.09, 39.34], [-3.71, 4.19, 38.65], [-9.0, 1.14, 38.65], [-1.86, 4.16, 38.02], [-4.68, 5.78, 38.02], [-7.14, 1.11, 38.02], [-9.96, 2.73, 38.02], [-4.68, 2.53, 38.03], [-9.96, 5.59, 38.03], [-2.02, 1.03, 38.02], [-7.31, 4.08, 38.02], [-6.39, 5.66, 36.86], [-6.39, 2.61, 36.86], [-3.75, 1.08, 36.86], [-1.11, 2.61, 36.86], [-1.11, 5.66, 36.86], [-9.04, 4.14, 36.86], [-5.48, 1.14, 35.7], [-0.2, 4.19, 35.7], [-2.83, 5.73, 35.69], [-8.11, 2.68, 35.69], [-5.65, 4.11, 35.69], [-2.83, 2.49, 35.69], [-0.36, 1.06, 35.69], [-8.11, 5.54, 35.69], [-3.79, 4.08, 35.06], [-9.08, 1.03, 35.06], [-7.25, 4.18, 34.38], [-1.97, 1.13, 34.38], [-5.42, 1.23, 33.69], [-0.14, 4.29, 33.69], [-3.57, 1.2, 33.06], [-6.39, 2.82, 33.06], [-8.85, 4.25, 33.06], [-1.1, 5.88, 33.06], [-6.39, 5.68, 33.07], [-1.1, 2.63, 33.07], [-3.73, 4.17, 33.06], [-9.02, 1.12, 33.06], [-8.1, 2.7, 31.89], [-8.1, 5.75, 31.89], [-5.46, 4.23, 31.9], [-2.82, 5.75, 31.89], [-2.82, 2.7, 31.89], [-0.18, 1.18, 31.9], [-7.19, 4.28, 30.73], [-1.9, 1.23, 30.73], [-4.54, 2.78, 30.72], [-9.82, 5.83, 30.72], [-7.36, 1.15, 30.73], [-4.54, 5.63, 30.73], [-2.07, 4.2, 30.73], [-9.82, 2.58, 30.73], [-5.49, 1.13, 30.17], [-0.21, 4.18, 30.06], [-9.01, 1.23, 29.41], [-3.64, 4.27, 29.42], [-7.13, 4.4, 28.76], [-1.79, 1.32, 28.72], [-5.27, 4.39, 28.14], [-8.13, 5.96, 28.13], [-10.53, 1.32, 28.01], [-2.78, 2.91, 28.09], [-8.1, 2.77, 28.14], [-2.72, 5.76, 28.11], [-5.41, 1.27, 28.16], [-0.16, 4.28, 28.04], [-9.87, 5.89, 26.84], [-9.76, 2.88, 26.86], [-7.17, 1.27, 27.09], [-4.54, 2.87, 26.99], [-4.45, 5.91, 27.03], [-1.89, 4.24, 26.85], [-8.78, 1.44, 25.78], [-3.69, 4.44, 25.82], [-6.17, 5.99, 25.87], [-0.91, 2.77, 25.7], [-8.98, 4.41, 25.73], [-6.3, 2.63, 25.8], [-3.78, 1.34, 25.8], [-1.0, 5.57, 25.63], [-7.08, 4.39, 25.21], [-1.91, 1.11, 25.17], [-5.45, 1.38, 24.57]], "largest_force_eV_per_A": 0.017}, "notes_on_the_results": {"warnings": ["The slab of Zn₂SnO₄ carries a field, by which its levels are put 0.35 eV lower at the interface than in its middle. The values are less sure for that.", "Zn₂SnO₄'s bare levels, and so the dipole, are those of its partly filled plane, and may be far from a real surface's. So may the line-up, where the crystals hardly bond.", "In r²SCAN's narrower gaps the two crystals' bands overlap, so charge that passes between them may make the offsets too small.", "Alone, the slab of Zn₂SnO₄ has rearranged, moving an atom of Zn by 1.9 Å. Its bare levels are that slab's, and the work is measured against it.", "The joined cell is the search's own, and wasn't started again from the lower bare film, so it may not be the lowest. A lower one would have a higher work, and could have another line-up and dipole.", "The comparison with measurements had each search's own bare slabs and joined cell, so it doesn't test a work that is found this way."]}, "run_times": ["structure search with the learned potential PET-MAD and D3 (230 atoms): 515 s on 16 vCPUs (AMD EPYC).", "r²SCAN+rVV10 potentials and edges of a bulk crystal in our DFT code, 2 runs (5 to 14 atoms): 5 to 10 s each on 16 vCPUs (AMD EPYC).", "HSE06 band edges of a bulk crystal in our DFT code, 2 runs (5 to 14 atoms): 5 to 15 s each on 16 vCPUs (AMD EPYC).", "r²SCAN+rVV10 relaxation of a slab in our DFT code, 3 runs (90 to 230 atoms): 47 to 1,250 s each on 16 vCPUs (AMD EPYC, Intel Xeon).", "r²SCAN+rVV10 single point of a slab in our DFT code, 3 runs (90 to 230 atoms): 26 to 414 s each on 16 vCPUs (AMD EPYC, Intel Xeon).", "r²SCAN+rVV10 relaxation of the film that starts from the table's slab in our DFT code (140 atoms): 631 s on 16 vCPUs (Intel Xeon).", "r²SCAN+rVV10 single point of the film that starts from the table's slab in our DFT code (140 atoms): 147 s on 16 vCPUs (Intel Xeon).", "HSE06 band edges of CaMg₂N₂, at listed points and over the zone, in our DFT code (5 atoms): 10 s on 16 vCPUs (AMD EPYC).", "HSE06 band edges of Zn₂SnO₄, at listed points and over the zone, in our DFT code (14 atoms): 13 s on 16 vCPUs (Intel Xeon)."]}